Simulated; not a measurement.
{"subject": "Diffusion of B in place of Si, with one Si vacancy, along the (011) twin boundary of NiSi (MnP type)", "series": ["Vacancies, alone or with a guest, diffusing along the (011) twin boundary of NiSi (MnP type), in which the moving element changes", "Diffusion of B in place of Si, with one Si vacancy, along grain boundaries of NiSi (MnP type), in which the boundary changes"], "method": "Plane-wave PAW r²SCAN, at a cutoff of 480 eV, with no spin–orbit coupling, zero-point energy, tunnelling or entropy. The periodic cell has 160 sites and one defect, 8.3 Å from its images. Its size is fixed, as are the atoms at its second boundary, 14.4 Å away. The perfect crystal's cell has 96 sites, and meshes that are about as dense. A learned potential proposed the defect's forms and the hops between them, some of several atoms at once, within about 4.5 Å of the boundary. An optimiser of ours then relaxed on r²SCAN's forces the forms that might be lowest, and the forms and saddles of the lowest routes, aiming at 0.03 eV/Å, on 6 k-points and with a Gaussian smearing of 0.25 eV. Those runs had no spin. Hops in which atoms pass from site to site in a ring round the cell, or that take an antisite about half its width from the rest of the defect, were left out. Each relaxed hop was traced from end to end, in steps that move no atom by more than about 1 Å, so a short one may have no points but its ends and its top. No frequencies were calculated. Each energy is a single point on 31 k-points, with a search for lower electronic states, extrapolated from a smearing of 0.15 eV. There the program solves a few k-points and interpolates to the rest, and the search's trials take a coarser mesh. The other methods are such single points on r²SCAN's deciding structures, on 31 k-points, scaled to their own volume of NiSi: PBEsol (360 eV, lengths × 0.9978) and RPBE (360 eV, lengths × 1.0162). Lengths, charges and moments are r²SCAN's. A route is a chain of hops that carries B on without end, at least partly along the named direction, and its migration barrier is its highest point over that defect's lowest form. A guest and its vacancy or extra atom travel together, within about half the cell's width, so routes on which they part are left out. Of the host's atoms only Si was sent from site to site, so forms and routes with antisites weren't sought, though any that turned up count. They could raise or lower the barrier. Each migration barrier counts from the lowest state in its own cell, so where the boundary binds the mover it can have a higher one than the crystal and still carry more.", "known_errors": "In random cases without a gap, a second search, twice as hard and on another potential, changed the easiest direction's value by 0.03 eV on average (2% of the mean value), and by over 0.1 eV in 4 of 32, and the other direction's by 0.02 eV on average (1% of the mean value), and by over 0.1 eV in 3 of 32. In tests, mostly of metals' grain boundaries, a new search in a cell of about twice the area changed the easiest direction's value by 0.15 eV on average (8% of the mean value), and by over 0.1 eV in 7 of 12, and the other direction's by 0.13 eV on average (6% of the mean value), and by over 0.1 eV in 3 of 11. One ordered boundary or interface at 0 K isn't a real one, which is more disordered and has many routes. ", "lab_check": "Too few measurements could be compared to pass or fail our migration barriers in conducting compounds. The mean error of r²SCAN was 1.56 eV for 3 loosely measured activation energies of guests in films of TiN (205% of their size, with all of ours too high). Such measurements disagree widely, and a film may have open gaps between its grains.", "clean_boundary": {"method": "r²SCAN", "crystal": "MnP type", "disorientation_deg": 62.13, "energy_J_m2": 0.279, "excess_volume_A": 0.04, "work_of_separation_J_m2": 3.16, "roomiest_hole_radius_A": 1.95, "roomiest_hole_radius_in_the_bulk_A": 1.93, "repeat_in_coincidence_cells": 1, "found_by": "A search of 854 trials on interatomic potentials, ranked by the learned PET-MAD, varied the grains' slide, the boundary's number of atoms and its repeat, at the crystal's composition. r²SCAN relaxed the lowest candidates, and this is the lowest of those that ended soundly, or the simplest that ties with it."}, "in_the_perfect_crystal": [{"defect": "B in place of Si, with one Si vacancy", "searched": {"PET-MAD": {"starts": 53, "forms": 27, "paths": 188}, "r²SCAN": {"forms": 17, "paths": 3, "further_tops_looked_at": 3}}, "forms": [{"form": "A", "B": {"neighbours_A": {"Ni": [2.05, 2.07, 2.15, 2.26, 2.29, 2.36], "Si": [2.56, 2.61]}, "next_atom_beyond_those_A": 3.19, "Voronoi_volume_A3": 10.6, "from_the_nearest_Si_site_A": 0.13, "Bader_charge_e": -0.13}, "emptiest_Si_site_before_it_was_emptied": {"neighbours_A": {"Ni": [2.26, 2.31, 2.31, 2.36, 2.39, 2.39], "Si": [2.65, 2.65]}, "next_atom_beyond_those_A": 3.16, "Voronoi_volume_A3": 12.3}, "nearest_atom_to_that_site_now_A": 2.24, "B_to_that_A": 4.69, "over_the_lowest_form_eV": {"r²SCAN": 0.0}}, {"form": "B", "B": {"neighbours_A": {"Ni": [2.0, 2.16, 2.17, 2.25, 2.35, 2.35], "Si": [2.55, 2.55]}, "next_atom_beyond_those_A": 3.22, "Voronoi_volume_A3": 10.8, "from_the_nearest_Si_site_A": 0.08, "Bader_charge_e": -0.15}, "emptiest_Si_site_before_it_was_emptied": {"neighbours_A": {"Ni": [2.26, 2.31, 2.31, 2.36, 2.39, 2.39], "Si": [2.65, 2.65]}, "next_atom_beyond_those_A": 3.16, "Voronoi_volume_A3": 12.3}, "nearest_atom_to_that_site_now_A": 2.23, "B_to_that_A": 4.44, "over_the_lowest_form_eV": {"r²SCAN": 0.01}}, {"form": "C", "B": {"neighbours_A": {"Ni": [2.06, 2.18, 2.18, 2.2, 2.2, 2.3], "Si": [2.6, 2.61]}, "next_atom_beyond_those_A": 3.24, "Voronoi_volume_A3": 10.5, "from_the_nearest_Si_site_A": 0.11, "Bader_charge_e": -0.19}, "emptiest_Si_site_before_it_was_emptied": {"neighbours_A": {"Ni": [2.26, 2.31, 2.31, 2.36, 2.39, 2.39], "Si": [2.65, 2.65]}, "next_atom_beyond_those_A": 3.16, "Voronoi_volume_A3": 12.3}, "nearest_atom_to_that_site_now_A": 2.25, "B_to_that_A": 3.14, "over_the_lowest_form_eV": {"r²SCAN": 0.03}}, {"form": "D", "B": {"neighbours_A": {"Ni": [2.09, 2.11, 2.19, 2.25, 2.26, 2.39], "Si": [2.42, 2.61]}, "next_atom_beyond_those_A": 3.17, "Voronoi_volume_A3": 10.6, "from_the_nearest_Si_site_A": 0.14, "Bader_charge_e": -0.2}, "emptiest_Si_site_before_it_was_emptied": {"neighbours_A": {"Ni": [2.26, 2.31, 2.31, 2.36, 2.39, 2.39], "Si": [2.65, 2.65]}, "next_atom_beyond_those_A": 3.16, "Voronoi_volume_A3": 12.3}, "nearest_atom_to_that_site_now_A": 2.24, "B_to_that_A": 3.25, "over_the_lowest_form_eV": {"r²SCAN": 0.09}}, {"form": "E", "B": {"neighbours_A": {"Ni": [2.05, 2.08, 2.16, 2.18, 2.26, 2.31], "Si": [2.53]}, "next_atom_beyond_those_A": 3.14, "Voronoi_volume_A3": 10.7, "from_the_nearest_Si_site_A": 0.14, "Bader_charge_e": -0.15}, "emptiest_Si_site_before_it_was_emptied": {"neighbours_A": {"Ni": [2.26, 2.31, 2.31, 2.36, 2.39, 2.39], "Si": [2.65, 2.65]}, "next_atom_beyond_those_A": 3.16, "Voronoi_volume_A3": 12.3}, "nearest_atom_to_that_site_now_A": 2.23, "B_to_that_A": 2.69, "over_the_lowest_form_eV": {"r²SCAN": 0.14}}, {"form": "F", "B": {"neighbours_A": {"Ni": [1.97, 2.22, 2.24, 2.25, 2.41, 2.41], "Si": [2.05, 2.21]}, "next_atom_beyond_those_A": 3.18, "Voronoi_volume_A3": 10.7, "from_the_nearest_Si_site_A": 1.83, "Bader_charge_e": -0.59}, "emptiest_Si_site_before_it_was_emptied": {"neighbours_A": {"Ni": [2.26, 2.31, 2.31, 2.36, 2.39, 2.39], "Si": [2.65, 2.65]}, "next_atom_beyond_those_A": 3.16, "Voronoi_volume_A3": 12.3}, "nearest_atom_to_that_site_now_A": 1.84, "B_to_that_A": 1.84, "over_the_lowest_form_eV": {"r²SCAN": 0.35}}, {"form": "G", "B": {"neighbours_A": {"Ni": [2.02, 2.16, 2.16, 2.28, 2.29, 2.47], "Si": [2.05]}, "next_atom_beyond_those_A": 2.99, "Voronoi_volume_A3": 10.6, "from_the_nearest_Si_site_A": 0.24, "Bader_charge_e": -0.45}, "emptiest_Si_site_before_it_was_emptied": {"neighbours_A": {"Ni": [2.26, 2.31, 2.31, 2.36, 2.39, 2.39], "Si": [2.65, 2.65]}, "next_atom_beyond_those_A": 3.16, "Voronoi_volume_A3": 12.3}, "nearest_atom_to_that_site_now_A": 1.8, "B_to_that_A": 2.81, "host_atoms_well_off_their_sites": 1, "over_the_lowest_form_eV": {"r²SCAN": 0.58}}], "main_hops": [{"hop": 1, "between_forms": ["D", "F"], "atoms_that_move_A": [["B", 1.72]], "B_at_the_top": {"neighbours_A": {"Ni": [1.96, 2.08, 2.14, 2.21], "Si": [2.05, 2.33]}, "next_atom_beyond_those_A": 2.67, "Voronoi_volume_A3": 11.1, "Bader_charge_e": -0.55}, "top_over_its_two_ends_eV": {"r²SCAN": [0.3, 0.04]}, "top_over_the_lowest_form_eV": {"r²SCAN": 0.39}}, {"hop": 2, "between_forms": ["D", "E"], "atoms_that_move_A": [["Si", 2.32]], "Si_at_the_top": {"neighbours_A": {"Ni": [2.15, 2.16, 2.31, 2.37], "B": [2.51]}, "next_atom_beyond_those_A": 2.69, "Voronoi_volume_A3": 14.2, "Bader_charge_e": 0.7}, "top_over_its_two_ends_eV": {"r²SCAN": [0.72, 0.67]}, "top_over_the_lowest_form_eV": {"r²SCAN": 0.81}}, {"hop": 3, "between_forms": ["G", "E"], "atoms_that_move_A": [["Si", 1.71]], "Si_at_the_top": {"neighbours_A": {"B": [2.11], "Ni": [2.16, 2.19, 2.2, 2.28]}, "next_atom_beyond_those_A": 2.7, "Voronoi_volume_A3": 12.6, "Bader_charge_e": 0.77}, "top_over_its_two_ends_eV": {"r²SCAN": [0.29, 0.73]}, "top_over_the_lowest_form_eV": {"r²SCAN": 0.87}}], "lowest_route_in_any_direction": {"hops_in_a_repeat": 6, "repeat_A": 3.34, "highest_hop": 3, "migration_barrier_eV": {"r²SCAN": 0.87, "PBEsol": 0.92, "RPBE": 0.78}}}], "at_the_boundary": [{"defect": "B in place of Si, with one Si vacancy", "searched": {"PET-MAD": {"starts": 89, "forms": 120, "paths": 1271}, "r²SCAN": {"forms": 39, "paths": 28, "further_tops_looked_at": 19}}, "forms": [{"form": "A", "B": {"height_A": 1.99, "neighbours_A": {"Ni": [2.07, 2.1, 2.16, 2.22, 2.23, 2.29], "Si": [2.52, 2.6]}, "next_atom_beyond_those_A": 3.2, "Voronoi_volume_A3": 10.3, "from_the_nearest_Si_site_A": 0.09, "Bader_charge_e": -0.17}, "emptiest_Si_site_before_it_was_emptied": {"height_A": 1.96, "neighbours_A": {"Ni": [2.22, 2.24, 2.3, 2.34, 2.38, 2.52], "Si": [2.61, 2.69]}, "next_atom_beyond_those_A": 3.15, "Voronoi_volume_A3": 12.2}, "nearest_atom_to_that_site_now_A": 2.15, "B_to_that_A": 5.07, "over_the_lowest_form_eV": {"r²SCAN": 0.0}}, {"form": "B", "B": {"height_A": 2.0, "neighbours_A": {"Ni": [2.04, 2.06, 2.09, 2.16, 2.4, 2.43], "Si": [2.59, 2.62]}, "next_atom_beyond_those_A": 3.09, "Voronoi_volume_A3": 10.5, "from_the_nearest_Si_site_A": 0.07, "Bader_charge_e": -0.15}, "emptiest_Si_site_before_it_was_emptied": {"height_A": 1.96, "neighbours_A": {"Ni": [2.22, 2.24, 2.3, 2.34, 2.38, 2.52], "Si": [2.61, 2.69]}, "next_atom_beyond_those_A": 3.15, "Voronoi_volume_A3": 12.2}, "nearest_atom_to_that_site_now_A": 2.15, "B_to_that_A": 3.28, "over_the_lowest_form_eV": {"r²SCAN": 0.03}}, {"form": "C", "B": {"height_A": 2.09, "neighbours_A": {"Ni": [2.06, 2.11, 2.11, 2.21, 2.26, 2.64], "Si": [2.45, 2.52]}, "next_atom_beyond_those_A": 3.13, "Voronoi_volume_A3": 10.6, "from_the_nearest_Si_site_A": 0.19, "Bader_charge_e": -0.17}, "emptiest_Si_site_before_it_was_emptied": {"height_A": 1.96, "neighbours_A": {"Ni": [2.22, 2.24, 2.3, 2.34, 2.38, 2.52], "Si": [2.61, 2.69]}, "next_atom_beyond_those_A": 3.15, "Voronoi_volume_A3": 12.2}, "nearest_atom_to_that_site_now_A": 2.1, "B_to_that_A": 5.03, "over_the_lowest_form_eV": {"r²SCAN": 0.05}}, {"form": "D", "B": {"height_A": 2.02, "neighbours_A": {"Ni": [2.04, 2.12, 2.19, 2.19, 2.28, 2.37], "Si": [2.42, 2.58]}, "next_atom_beyond_those_A": 3.14, "Voronoi_volume_A3": 10.3, "from_the_nearest_Si_site_A": 0.17, "Bader_charge_e": -0.19}, "emptiest_Si_site_before_it_was_emptied": {"height_A": 1.96, "neighbours_A": {"Ni": [2.22, 2.24, 2.3, 2.34, 2.38, 2.52], "Si": [2.61, 2.69]}, "next_atom_beyond_those_A": 3.15, "Voronoi_volume_A3": 12.2}, "nearest_atom_to_that_site_now_A": 2.11, "B_to_that_A": 3.16, "over_the_lowest_form_eV": {"r²SCAN": 0.07}}, {"form": "E", "B": {"height_A": 1.94, "neighbours_A": {"Ni": [2.07, 2.13, 2.15, 2.16, 2.18, 2.33], "Si": [2.5, 2.57]}, "next_atom_beyond_those_A": 3.14, "Voronoi_volume_A3": 10.1, "from_the_nearest_Si_site_A": 0.64, "Bader_charge_e": -0.2}, "emptiest_Si_site_before_it_was_emptied": {"height_A": 0.95, "neighbours_A": {"Ni": [2.31, 2.32, 2.33, 2.34, 2.36, 2.38], "Si": [2.59, 2.61]}, "next_atom_beyond_those_A": 3.15, "Voronoi_volume_A3": 12.4}, "nearest_atom_to_that_site_now_A": 2.13, "B_to_that_A": 3.16, "over_the_lowest_form_eV": {"r²SCAN": 0.17}}, {"form": "F", "B": {"height_A": 0.74, "neighbours_A": {"Ni": [2.11, 2.14, 2.19, 2.22, 2.34, 2.37], "Si": [2.32, 2.51]}, "next_atom_beyond_those_A": 3.22, "Voronoi_volume_A3": 10.6, "from_the_nearest_Si_site_A": 0.25, "Bader_charge_e": -0.26}, "emptiest_Si_site_before_it_was_emptied": {"height_A": 1.96, "neighbours_A": {"Ni": [2.22, 2.24, 2.3, 2.34, 2.38, 2.52], "Si": [2.61, 2.69]}, "next_atom_beyond_those_A": 3.15, "Voronoi_volume_A3": 12.2}, "nearest_atom_to_that_site_now_A": 2.12, "B_to_that_A": 3.04, "over_the_lowest_form_eV": {"r²SCAN": 0.25}}, {"form": "G", "B": {"height_A": 0.99, "neighbours_A": {"Ni": [2.13, 2.19, 2.19, 2.2, 2.22, 2.32], "Si": [2.41, 2.43]}, "next_atom_beyond_those_A": 3.24, "Voronoi_volume_A3": 10.4, "from_the_nearest_Si_site_A": 0.1, "Bader_charge_e": -0.26}, "emptiest_Si_site_before_it_was_emptied": {"height_A": 3.84, "neighbours_A": {"Ni": [2.26, 2.29, 2.31, 2.36, 2.38, 2.38], "Si": [2.65, 2.69]}, "next_atom_beyond_those_A": 3.14, "Voronoi_volume_A3": 12.4}, "nearest_atom_to_that_site_now_A": 2.2, "B_to_that_A": 3.22, "over_the_lowest_form_eV": {"r²SCAN": 0.46}}, {"form": "H", "B": {"height_A": 2.04, "neighbours_A": {"Ni": [2.03, 2.05, 2.13, 2.19, 2.25, 2.4], "Si": [2.53]}, "next_atom_beyond_those_A": 3.14, "Voronoi_volume_A3": 10.7, "from_the_nearest_Si_site_A": 0.08, "Bader_charge_e": -0.15}, "emptiest_Si_site_before_it_was_emptied": {"height_A": 0.95, "neighbours_A": {"Ni": [2.31, 2.32, 2.33, 2.34, 2.36, 2.38], "Si": [2.59, 2.61]}, "next_atom_beyond_those_A": 3.15, "Voronoi_volume_A3": 12.4}, "nearest_atom_to_that_site_now_A": 2.23, "B_to_that_A": 2.67, "over_the_lowest_form_eV": {"r²SCAN": 0.48}}, {"form": "I", "B": {"height_A": 2.03, "neighbours_A": {"Ni": [1.99, 2.21, 2.26, 2.27, 2.29, 2.34], "Si": [2.09, 2.31]}, "next_atom_beyond_those_A": 3.14, "Voronoi_volume_A3": 10.7, "from_the_nearest_Si_site_A": 1.82, "Bader_charge_e": -0.47}, "emptiest_Si_site_before_it_was_emptied": {"height_A": 0.95, "neighbours_A": {"Ni": [2.31, 2.32, 2.33, 2.34, 2.36, 2.38], "Si": [2.59, 2.61]}, "next_atom_beyond_those_A": 3.15, "Voronoi_volume_A3": 12.4}, "nearest_atom_to_that_site_now_A": 1.85, "B_to_that_A": 1.85, "over_the_lowest_form_eV": {"r²SCAN": 0.82}}, {"form": "J", "B": {"height_A": 0.82, "neighbours_A": {"Ni": [2.12, 2.13, 2.14, 2.23, 2.29, 2.29], "Si": [2.44]}, "next_atom_beyond_those_A": 3.03, "Voronoi_volume_A3": 11.2, "from_the_nearest_Si_site_A": 0.25, "Bader_charge_e": -0.2}, "emptiest_Si_site_before_it_was_emptied": {"height_A": 0.95, "neighbours_A": {"Ni": [2.31, 2.32, 2.33, 2.34, 2.36, 2.38], "Si": [2.59, 2.61]}, "next_atom_beyond_those_A": 3.15, "Voronoi_volume_A3": 12.4}, "nearest_atom_to_that_site_now_A": 2.27, "B_to_that_A": 2.52, "over_the_lowest_form_eV": {"r²SCAN": 0.86}}], "main_hops": [{"hop": 1, "between_forms": ["D", "B"], "atoms_that_move_A": [["B", 3.14]], "B_at_the_top": {"height_A": 1.24, "neighbours_A": {"Ni": [2.0, 2.03, 2.04, 2.3, 2.47], "Si": [2.06, 2.2]}, "next_atom_beyond_those_A": 2.72, "Voronoi_volume_A3": 10.2, "Bader_charge_e": -0.64}, "top_over_its_two_ends_eV": {"r²SCAN": [0.52, 0.56]}, "top_over_the_lowest_form_eV": {"r²SCAN": 0.59}}, {"hop": 2, "between_forms": ["G", "I"], "atoms_that_move_A": [["B", 1.76]], "B_at_the_top": {"height_A": 1.65, "neighbours_A": {"Ni": [1.95, 2.11, 2.11, 2.15], "Si": [2.1]}, "next_atom_beyond_those_A": 2.54, "Voronoi_volume_A3": 11.2, "Bader_charge_e": -0.39}, "top_over_its_two_ends_eV": {"r²SCAN": [0.48, 0.12]}, "top_over_the_lowest_form_eV": {"r²SCAN": 0.94}}, {"hop": 3, "between_forms": ["one that isn't listed", "E"], "atoms_that_move_A": [["Si", 2.26]], "Si_at_the_top": {"height_A": 1.44, "neighbours_A": {"Ni": [2.14, 2.14]}, "next_atom_beyond_those_A": 2.54, "Voronoi_volume_A3": 13.6, "Bader_charge_e": 0.61}, "top_over_the_lowest_form_eV": {"r²SCAN": 0.97}}, {"hop": 4, "between_forms": ["one that isn't listed", "one that isn't listed"], "atoms_that_move_A": [["Si", 1.84]], "Si_at_the_top": {"height_A": 1.21, "neighbours_A": {"Ni": [2.19, 2.2, 2.25]}, "next_atom_beyond_those_A": 2.49, "Voronoi_volume_A3": 13.3, "Bader_charge_e": 0.5}, "top_over_the_lowest_form_eV": {"r²SCAN": 1.03}}, {"hop": 5, "between_forms": ["one that isn't listed", "B"], "atoms_that_move_A": [["Si", 2.36]], "Si_at_the_top": {"height_A": 1.28, "neighbours_A": {"Ni": [2.12, 2.19, 2.37, 2.57], "Si": [2.38], "B": [2.6]}, "next_atom_beyond_those_A": 2.87, "Voronoi_volume_A3": 13.7, "Bader_charge_e": 0.69}, "top_over_the_lowest_form_eV": {"r²SCAN": 1.03}}, {"hop": 6, "between_forms": ["E", "H"], "atoms_that_move_A": [["Si", 0.78]], "Si_at_the_top": {"height_A": 1.99, "neighbours_A": {"Ni": [2.24, 2.26, 2.29, 2.34, 2.34, 2.39]}, "next_atom_beyond_those_A": 2.81, "Voronoi_volume_A3": 12.3, "Bader_charge_e": 0.59}, "top_over_its_two_ends_eV": {"r²SCAN": [0.89, 0.57]}, "top_over_the_lowest_form_eV": {"r²SCAN": 1.05}}, {"hop": 7, "between_forms": ["J", "F"], "atoms_that_move_A": [["Si", 2.42]], "Si_at_the_top": {"height_A": 1.46, "neighbours_A": {"Ni": [2.14, 2.21, 2.28, 2.41], "B": [2.33]}, "next_atom_beyond_those_A": 2.75, "Voronoi_volume_A3": 13.4, "Bader_charge_e": 0.71}, "top_over_its_two_ends_eV": {"r²SCAN": [0.48, 1.09]}, "top_over_the_lowest_form_eV": {"r²SCAN": 1.34}}], "lowest_route_along_[100]": {"hops_in_a_repeat": 40, "repeat_A": {"[100]": 5.11, "[01-1]": 6.5}, "highest_hop": 7, "migration_barrier_eV": {"r²SCAN": 1.34, "PBEsol": 1.32, "RPBE": 1.2}}, "lowest_route_along_[01-1]": {"hops_in_a_repeat": 18, "repeat_A": {"[100]": 0.0, "[01-1]": 6.5}, "highest_hop": 6, "migration_barrier_eV": {"r²SCAN": 1.05, "PBEsol": 0.95, "RPBE": 0.91}}}], "result": {"in the perfect crystal": {"migration_barrier_eV": {"r²SCAN": 0.87, "PBEsol": 0.92, "RPBE": 0.78}}, "along [100]": {"migration_barrier_eV": {"r²SCAN": 1.34, "PBEsol": 1.32, "RPBE": 1.2}}, "along [01-1]": {"migration_barrier_eV": {"r²SCAN": 1.05, "PBEsol": 0.95, "RPBE": 0.91}}, "segregation_energy_eV_negative_if_bound": {"r²SCAN": -0.44, "PBEsol": -0.49, "RPBE": -0.41}, "easiest_top_over_the_lowest_state_in_the_perfect_crystal_eV": {"r²SCAN": 0.61, "PBEsol": 0.46, "RPBE": 0.5}, "easiest_direction_less_the_perfect_crystal_eV": {"r²SCAN": 0.18, "PBEsol": 0.03, "RPBE": 0.14}, "agreement": "In r²SCAN and RPBE the migration barrier is higher along the boundary. In PBEsol the difference is within 0.05 eV of zero. They span 0.15 eV, or 83% of the largest.", "with_the_segregation_energy_counted": {"about": "That difference plus the segregation energy is the change in the activation energy of the flux that this defect carries, while it's dilute and in equilibrium with the perfect crystal. A strongly bound one soon fills its sites, and then gains less. Another defect may carry more.", "easiest_direction_less_the_perfect_crystal_eV": {"r²SCAN": -0.26, "PBEsol": -0.46, "RPBE": -0.27}, "agreement": "The methods agree on the sign. In r²SCAN, PBEsol and RPBE that flux has a lower activation energy along the boundary. They span 0.20 eV, or 43% of the largest."}, "log10_rates": {"about": "The common logarithm of (kT/h) exp(−E/kT), per second, with that migration barrier as E. The prefactor is assumed, and entropies and correlation are left out, so it may be off by a few powers of ten. It's for a defect that is already there.", "at_100_C": {"easiest direction": {"r²SCAN": -1.3, "PBEsol": 0.1, "RPBE": 0.6, "spread": 1.9}, "perfect crystal": {"r²SCAN": 1.1, "PBEsol": 0.5, "RPBE": 2.4, "spread": 1.9}}, "at_400_C": {"easiest direction": {"r²SCAN": 5.3, "PBEsol": 6.0, "RPBE": 6.3, "spread": 1.0}, "perfect crystal": {"r²SCAN": 6.6, "PBEsol": 6.3, "RPBE": 7.3, "spread": 1.0}}}}, "structures": {"of": "B in place of Si, with one Si vacancy, at the boundary, relaxed in r²SCAN", "cell_A": [[5.111, 6.4961, 0.0], [-5.111, 6.4961, 0.0], [0.0, 0.0, 28.746]], "boundary_at_z_A": 14.37, "symbols": "Ni Ni Ni Ni Ni Ni Ni Ni Si Si Si Si Si Si Si Si Si Si Si Si Si Si Si Si Ni Ni Ni Ni Ni Ni Ni Ni Ni Ni Ni Ni Ni Ni Ni Ni Ni Ni Ni Ni Ni Ni Ni Ni Ni Ni Ni Ni Ni Ni Ni Ni Ni Ni Ni Ni Ni Ni Ni Ni Ni Ni Ni Ni Ni Ni Ni Ni Ni Ni Ni Ni Ni Ni Ni Ni Ni Ni Ni Ni Ni Ni Ni Ni Ni Ni Ni Ni Ni Ni Ni Ni Si Si Si Si Si Si Si Si Si Si Si Si Si Si Si Si Si Si Si Si Si Si Si Si Si Si Si Si Si Si Si Si Si Si Si Si Si Si Si Si Si Si Si Si Si Si Si Si Si Si Si Si Si Si Si Si Si Si Si Si Si Si B", "lowest_form_A": [[1.28, 5.98, 0.0], [3.83, 2.73, 0.0], [3.83, 5.33, 0.0], [1.28, 2.09, 0.0], [1.28, 12.48, 0.0], [3.83, 9.23, 0.0], [3.83, 11.83, 0.0], [1.28, 8.58, 0.0], [4.71, 0.76, 0.95], [0.4, 4.01, 0.95], [2.26, 5.54, 1.96], [2.85, 2.29, 1.96], [4.82, 2.29, 26.79], [0.29, 5.54, 26.79], [2.96, 0.76, 27.8], [2.15, 4.01, 27.8], [4.71, 7.26, 0.95], [0.4, 10.51, 0.95], [2.26, 12.04, 1.96], [2.85, 8.79, 1.96], [4.82, 8.79, 26.79], [0.29, 12.04, 26.79], [2.96, 7.26, 27.8], [2.15, 10.51, 27.8], [1.22, 0.97, 2.71], [3.9, 4.21, 2.7], [3.8, 0.42, 3.08], [1.32, 3.67, 3.08], [3.88, 5.96, 5.62], [1.25, 2.71, 5.63], [3.81, 2.13, 5.97], [1.33, 5.38, 5.97], [1.27, 4.41, 8.5], [3.89, 1.17, 8.52], [1.34, 0.58, 8.84], [3.82, 3.83, 8.84], [1.27, 6.08, 11.32], [3.9, 2.84, 11.34], [3.81, 5.55, 11.76], [1.32, 2.43, 11.83], [3.85, 0.47, 14.39], [1.26, 3.75, 14.19], [1.26, 1.16, 14.37], [3.84, 4.39, 14.38], [3.87, 5.54, 16.98], [1.2, 2.28, 17.01], [1.32, 6.03, 17.38], [3.76, 2.8, 17.42], [1.23, 0.54, 19.95], [3.85, 3.79, 19.91], [1.29, 4.39, 20.23], [3.78, 1.12, 20.22], [3.86, 2.12, 22.78], [1.22, 5.36, 22.78], [3.78, 5.94, 23.12], [1.3, 2.7, 23.13], [3.87, 0.41, 25.67], [1.24, 3.66, 25.67], [1.33, 0.96, 26.04], [3.77, 4.21, 26.04], [1.22, 7.46, 2.71], [3.9, 10.71, 2.7], [3.8, 6.92, 3.08], [1.32, 10.16, 3.08], [3.88, 12.45, 5.62], [1.26, 9.2, 5.62], [3.81, 8.62, 5.97], [1.33, 11.87, 5.96], [1.27, 10.91, 8.51], [3.9, 7.66, 8.52], [1.34, 7.08, 8.82], [3.83, 10.32, 8.84], [1.27, 12.57, 11.38], [3.95, 9.4, 11.46], [3.9, 11.98, 11.75], [1.36, 8.78, 11.72], [3.85, 6.94, 14.41], [1.31, 10.23, 14.46], [1.28, 7.64, 14.44], [3.97, 10.85, 14.04], [3.84, 12.02, 16.99], [1.14, 8.74, 17.03], [1.25, 12.58, 17.47], [3.76, 9.29, 17.43], [1.22, 7.04, 19.91], [3.84, 10.29, 19.92], [1.28, 10.88, 20.25], [3.76, 7.64, 20.25], [3.86, 8.61, 22.78], [1.22, 11.86, 22.78], [3.79, 12.44, 23.12], [1.3, 9.19, 23.12], [3.86, 6.91, 25.67], [1.24, 10.16, 25.66], [1.33, 7.46, 26.04], [3.77, 10.71, 26.04], [0.35, 5.6, 3.87], [4.77, 2.35, 3.87], [2.93, 4.01, 4.82], [2.2, 0.76, 4.82], [4.77, 4.08, 6.75], [0.38, 0.82, 6.75], [2.95, 5.72, 7.72], [2.21, 2.46, 7.72], [4.76, 5.78, 9.65], [0.39, 2.53, 9.69], [2.22, 4.17, 10.6], [2.9, 0.91, 10.62], [4.87, 0.94, 12.45], [2.13, 5.72, 13.41], [3.0, 2.44, 13.46], [0.36, 5.64, 15.28], [4.71, 2.47, 15.34], [2.77, 0.89, 16.31], [2.26, 4.16, 16.23], [4.75, 0.84, 18.14], [0.29, 4.14, 18.14], [2.15, 2.49, 19.12], [2.91, 5.74, 19.09], [0.35, 2.44, 21.04], [4.71, 5.68, 21.03], [2.19, 0.81, 22.01], [2.89, 4.06, 21.99], [0.35, 0.75, 23.93], [4.73, 4.0, 23.93], [2.9, 2.35, 24.88], [2.2, 5.59, 24.88], [0.35, 12.09, 3.87], [4.77, 8.84, 3.87], [2.93, 10.5, 4.81], [2.2, 7.26, 4.82], [4.77, 10.57, 6.75], [0.37, 7.33, 6.75], [2.94, 12.21, 7.72], [2.22, 8.96, 7.72], [4.77, 12.27, 9.63], [0.4, 9.03, 9.63], [2.27, 10.66, 10.6], [2.94, 7.45, 10.61], [0.32, 10.68, 12.5], [4.87, 7.47, 12.48], [2.19, 12.17, 13.49], [2.93, 8.91, 13.49], [0.48, 12.19, 15.36], [4.67, 9.06, 15.31], [2.82, 7.5, 16.32], [4.75, 7.4, 18.19], [0.35, 10.62, 18.11], [2.14, 9.01, 19.08], [2.88, 12.21, 19.07], [0.34, 8.93, 21.02], [4.72, 12.18, 21.02], [2.17, 7.31, 22.0], [2.89, 10.56, 22.0], [0.36, 7.25, 23.93], [4.73, 10.49, 23.93], [2.89, 8.84, 24.88], [2.2, 12.09, 24.88], [0.34, 4.27, 12.38]], "top_of_the_easiest_route_A": [[1.28, 5.98, 0.0], [3.83, 2.73, 0.0], [3.83, 5.33, 0.0], [1.28, 2.09, 0.0], [1.28, 12.48, 0.0], [3.83, 9.23, 0.0], [3.83, 11.83, 0.0], [1.28, 8.58, 0.0], [4.71, 0.76, 0.95], [0.4, 4.01, 0.95], [2.26, 5.54, 1.96], [2.85, 2.29, 1.96], [4.82, 2.29, 26.79], [0.29, 5.54, 26.79], [2.96, 0.76, 27.8], [2.15, 4.01, 27.8], [4.71, 7.26, 0.95], [0.4, 10.51, 0.95], [2.26, 12.04, 1.96], [2.85, 8.79, 1.96], [4.82, 8.79, 26.79], [0.29, 12.04, 26.79], [2.96, 7.26, 27.8], [2.15, 10.51, 27.8], [1.22, 0.97, 2.71], [3.89, 4.22, 2.7], [3.8, 0.42, 3.08], [1.32, 3.67, 3.08], [3.88, 5.95, 5.62], [1.25, 2.7, 5.65], [3.78, 2.14, 5.96], [1.33, 5.39, 5.97], [1.28, 4.35, 8.49], [3.89, 1.09, 8.64], [1.3, 0.49, 8.82], [3.84, 3.74, 8.78], [1.15, 5.48, 11.84], [3.89, 2.58, 11.23], [3.72, 5.87, 11.79], [1.28, 2.79, 11.85], [3.84, 0.53, 14.32], [1.2, 3.85, 14.13], [1.32, 1.21, 14.46], [3.79, 4.43, 14.47], [3.84, 5.53, 16.97], [1.2, 2.26, 17.02], [1.3, 6.06, 17.39], [3.78, 2.85, 17.37], [1.24, 0.55, 19.91], [3.86, 3.8, 19.92], [1.31, 4.39, 20.23], [3.79, 1.14, 20.24], [3.87, 2.11, 22.78], [1.24, 5.36, 22.78], [3.79, 5.94, 23.12], [1.31, 2.69, 23.12], [3.87, 0.42, 25.67], [1.24, 3.66, 25.66], [1.34, 0.96, 26.04], [3.77, 4.21, 26.04], [1.22, 7.46, 2.7], [3.9, 10.71, 2.7], [3.8, 6.91, 3.08], [1.32, 10.17, 3.08], [3.87, 12.45, 5.63], [1.25, 9.22, 5.59], [3.8, 8.64, 5.97], [1.33, 11.88, 5.99], [1.25, 10.85, 8.54], [3.84, 7.64, 8.66], [1.3, 7.01, 8.69], [3.85, 10.24, 8.8], [1.21, 12.33, 11.27], [3.89, 9.12, 11.28], [3.8, 11.96, 11.83], [1.31, 8.98, 11.88], [3.83, 7.04, 14.28], [1.29, 10.3, 14.26], [1.24, 7.73, 14.3], [3.85, 10.93, 14.33], [3.91, 12.04, 16.94], [1.22, 8.79, 17.03], [1.31, 12.57, 17.38], [3.78, 9.32, 17.37], [1.24, 7.05, 19.92], [3.86, 10.3, 19.91], [1.31, 10.89, 20.24], [3.79, 7.63, 20.24], [3.87, 8.61, 22.78], [1.24, 11.86, 22.78], [3.79, 12.44, 23.13], [1.31, 9.19, 23.13], [3.87, 6.91, 25.66], [1.24, 10.16, 25.67], [1.34, 7.46, 26.04], [3.78, 10.71, 26.04], [0.35, 5.6, 3.88], [4.76, 2.35, 3.86], [2.91, 4.02, 4.81], [2.19, 0.76, 4.83], [4.78, 4.07, 6.73], [0.31, 0.81, 6.79], [2.96, 5.7, 7.73], [2.2, 2.37, 7.74], [4.66, 5.72, 9.68], [0.46, 2.49, 9.67], [2.49, 4.26, 10.54], [2.7, 0.84, 10.64], [7.47, 0.8, 10.68], [-0.14, 7.35, 12.39], [2.98, 2.56, 13.39], [0.5, 5.77, 15.17], [4.73, 2.5, 15.28], [2.86, 0.97, 16.3], [2.19, 4.18, 16.18], [4.76, 0.91, 18.15], [0.33, 4.13, 18.14], [2.18, 2.5, 19.11], [2.92, 5.75, 19.09], [0.36, 2.44, 21.03], [4.74, 5.69, 21.03], [2.19, 0.81, 22.0], [2.91, 4.06, 22.0], [0.36, 0.75, 23.93], [4.74, 4.0, 23.93], [2.9, 2.34, 24.88], [2.21, 5.59, 24.88], [0.35, 12.09, 3.88], [4.77, 8.85, 3.88], [2.92, 10.52, 4.81], [2.2, 7.26, 4.81], [4.77, 10.58, 6.74], [0.33, 7.34, 6.7], [2.97, 12.17, 7.77], [2.2, 8.92, 7.7], [4.89, 12.16, 9.77], [0.45, 8.93, 9.65], [2.35, 10.56, 10.53], [-0.08, 10.72, 12.5], [5.19, 7.46, 12.49], [2.12, 12.28, 13.4], [3.0, 8.98, 13.41], [0.37, 12.24, 15.27], [4.74, 9.01, 15.27], [2.78, 7.43, 16.19], [2.26, 10.7, 16.25], [4.73, 7.38, 18.14], [0.32, 10.66, 18.16], [2.18, 9.0, 19.11], [2.93, 12.24, 19.08], [0.36, 8.94, 21.03], [4.74, 12.18, 21.03], [2.19, 7.31, 22.0], [2.91, 10.55, 22.0], [0.36, 7.24, 23.93], [4.74, 10.49, 23.93], [2.9, 8.84, 24.88], [2.2, 12.09, 24.88], [-0.15, 3.99, 12.59]]}, "run_times": ["search for forms and paths on the learned potential PET-MAD, 2 runs (159 atoms): 104 to 8,485 s each on 16 vCPUs (AMD EPYC, Intel Xeon Platinum 8488C).", "r²SCAN relaxations of forms, paths and saddles in the DFT code, 31 runs (159 atoms): 14 to 159 s each on one H100.", "force constants on the learned potential PET-MAD, from which DFT's optimiser starts, 21 runs (159 atoms): 55 to 342 s each on 8 vCPUs (AMD EPYC, AMD EPYC 9755, Intel Xeon).", "search for forms and paths on the learned potential PET-MAD, 20 runs (95 to 159 atoms): 2 to 881 s each on 8 vCPUs (AMD EPYC, AMD EPYC 9755, Intel Xeon).", "r²SCAN single point, with a search for lower electronic states, in the DFT code, 17 runs (159 atoms): 44 to 61 s each on one H100.", "PBEsol stresses of the perfect crystal, for its lattice, in the DFT code (8 atoms): 54 s on 16 vCPUs (AMD EPYC).", "PBEsol single point, with a search for lower electronic states, in the DFT code, 5 runs (159 atoms): 21 to 32 s each on one H100.", "RPBE stresses of the perfect crystal, for its lattice, in the DFT code (8 atoms): 49 s on 16 vCPUs (AMD EPYC).", "RPBE single point, with a search for lower electronic states, in the DFT code, 6 runs (159 to 160 atoms): 20 to 24 s each on one H100.", "r²SCAN single point, with a search for lower electronic states, in the DFT code (160 atoms): 42 s on one H200.", "PBEsol single point, with a search for lower electronic states, in the DFT code (160 atoms): 29 s on one H200.", "r²SCAN relaxations of forms, paths and saddles in the DFT code, 18 runs (95 atoms): 164 to 641 s each on 8 vCPUs (AMD EPYC 9755, Intel Xeon 6975P-C).", "r²SCAN single point, with a search for lower electronic states, in the DFT code, 11 runs (95 to 96 atoms): 327 to 772 s each on 8 vCPUs (AMD EPYC, AMD EPYC 9755, Intel Xeon).", "PBEsol single point, with a search for lower electronic states, in the DFT code, 5 runs (95 to 96 atoms): 134 to 283 s each on 8 vCPUs (AMD EPYC, AMD EPYC 9755).", "RPBE single point, with a search for lower electronic states, in the DFT code, 5 runs (95 to 96 atoms): 156 to 261 s each on 8 vCPUs (AMD EPYC, AMD EPYC 9755)."]}